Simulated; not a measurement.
{"material": "P6₃mc AlN(11-20) on R-3c ScBO₃(10-11)", "family": "junctions of semiconductors and insulators", "design": {"substrate": "ScBO3", "film": "AlN", "fit": 1}, "method": "One abrupt interface between two stoichiometric slabs in vacuum, at 0 K, with the film strained to the substrate. Each crystal was relaxed beforehand in r²SCAN+rVV10 in VASP. The learned potential PET-MAD ranked its faces and endings, and with D3 chose the arrangement, and but for a ferromagnet set the film's thinning and inner displacements and each slab's far face, which DFT holds as they are. r²SCAN+rVV10 in our DFT code (PAW, 480 eV, dipole correction) relaxed up to 6 Å on each side of the interface, and the same atoms of each slab alone, for up to three pairs of endings. The values are those of the pair with the highest work of separation less what its two cuts cost in the potential. Band edges are those of the unstrained bulk crystals in HSE06, plus any spin–orbit shift from r²SCAN in VASP, lined up by the atoms' potentials in each slab's middle, and followed to the interface along any field there.", "check_against_measurements": {"summary": "The valence offsets were compared with published measurements on 103 pairs, whatever face was measured, and the conduction offsets on 40, many of them derived from measured gaps. They were 0.91 and 0.93 eV off (root mean square). Half of the valence offsets were within 0.38 eV, but 19 missed by over 1 eV, and the worst by 3.9 eV. Sorted afterwards, those with a face that is said to be made neutral by a partly filled plane, or with a warning of a field, did no better than predicting no change, and those with a gap of over 6 eV were about 1.2 eV off. The work and the dipole are unchecked. About a fifth of the library was added after this comparison: most of its magnets, ordered alloys and semimetals, every crystal of over 24 atoms, and those with Pr, Nd or a noble gas.", "properties": {"valence offset": {"bar": "missed, with a mean error in a change of 0.92 eV, against a bar of 0.35 and 1.76 for predicting no change", "least_change_taken_as_resolved": "0.95 eV"}, "conduction offset": {"bar": "missed, with a mean error in a change of 0.70 eV, against a bar of 0.35 and 1.42 for predicting no change", "least_change_taken_as_resolved": "0.95 eV"}}}, "known_limit": "Our DFT code often warns that a k-mesh, which is shifted off Γ, lacks the crystal's symmetry. For 107 bulk crystals with that warning, the HSE06 gaps were within 0.1 eV of VASP's. Its effect on the slabs is untested.", "warnings": ["ScBO₃'s bare levels, and so the dipole, are those of its partly filled plane, and may be far from a real surface's.", "Nothing tests whether the two crystals would react, or whether this interface could be grown. Other faces, endings or oxygen contents can give very different values."], "caution": "Some of these results are doubtful; see the notes after them.", "substrate": {"formula": "ScBO3", "space_group": "R-3c", "lattice_lengths_A": [4.764, 4.764, 15.254], "face": "(10-11)", "cells_in_the_ending": 2, "outer_planes_before_relaxing": "ScO₂, B₂O₂ at 1.2 Å, Sc₂O₂ at 2.1 Å, O₂ at 2.3 Å", "hse06_gap_eV": 6.32, "spin_orbit_coupling_included": false, "bare_ionisation_energy_eV": 7.82, "bare_electron_affinity_eV": 1.5}, "film": {"formula": "AlN", "space_group": "P6_3mc", "lattice_lengths_A": [3.102, 3.102, 4.972], "face": "(11-20)", "cells_in_the_ending": 1, "outer_planes_before_relaxing": "Al₂N₂, Al₂N₂ at 1.6 Å", "hse06_gap_eV": 5.64, "spin_orbit_coupling_included": false, "bare_ionisation_energy_eV": 6.66, "bare_electron_affinity_eV": 1.01}, "fit": "2 cells of AlN(11-20) on 2 of ScBO₃(10-11), with [0001] along [1-210], in 50.2 Å² and 196 atoms; the film is strained by −1.9% and −4.2% in the plane and +2.3% along its normal", "values": {"valence_offset_eV": 2.22, "conduction_offset_eV": 1.55, "work_of_separation_J_per_m2": 1.68, "shortest_distance_across_A": 1.8, "interface_dipole_eV": 1.07, "alignment": "staggered (type II), with the lower conduction edge in ScBO₃ and the higher valence edge in AlN"}, "standard_errors": {}, "definitions": {"valence_offset_eV": "The film's valence edge less the substrate's.", "conduction_offset_eV": "The film's conduction edge less the substrate's.", "work_of_separation_J_per_m2": "The energy to part the interface into two relaxed slabs, with the film still strained.", "shortest_distance_across_A": "The shortest distance between an atom of the substrate and one of the film.", "interface_dipole_eV": "How far joining raises the film's levels against the substrate's, from where a common vacuum level puts them."}, "search": ["the learned potential PET-MAD, with D3's dispersion, relaxed 32 placings, and has a work of separation of 1.78 J/m² for this one", "ScBO₃(10-11) is made neutral by a partly filled outer plane, and ends, before relaxing and in 2 cells of its face, in ScO₂, B₂O₂ at 1.2 Å, Sc₂O₂ at 2.1 Å, O₂ at 2.3 Å", "AlN ends, before relaxing and in one cell of its face, in Al₂N₂, Al₂N₂ at 1.6 Å"], "other_endings": [], "bonding": "shortest distance across 1.80 Å (Al–O, the film's atom first); contacts within 1.17 times their covalent radii and 0.7 Å of both atoms' shortest: Al–O 6.0 per nm² at 1.80–1.97 Å, N–Sc 2.0 per nm² at 2.03 Å, Al–Sc 2.0 per nm² at 3.36 Å", "structure": {"cell_A": [[4.764, 0.0, 0.0], [0.0, 10.535, 0.0], [0.0, 0.0, 51.84]], "symbols": "O O Sc B O B O O O Sc Sc O O B O B O O O Sc Sc O O B O B O O O Sc Sc O O B O B O O O Sc Sc O O B O B O O O Sc Sc O O B O B O O O Sc Sc O O B O B O O O Sc Sc O O B O B O O O Sc Sc O O B O B O O O Sc Sc O O B O B O Sc O O Al Al N N Al Al N N Al Al N N Al Al N N Al Al N N Al Al N N Al Al N N Al Al N N Al Al N N Al Al N N Al Al N N Al Al N N Al Al N N Al Al N N Al Al N N Al Al N N Al Al N N Al Al N N Al Al N N Al Al N N Al Al N N Al Al N N Al Al N N Al Al N N", "substrate_atoms": 100, "positions_from_the_learned_potential_A": [[1.51, 3.31, 7.09], [4.23, 5.88, 6.67], [2.42, 5.13, 7.09], [2.31, 2.34, 7.73], [3.59, 2.13, 7.42], [0.05, 6.62, 7.66], [1.43, 6.83, 7.59], [3.24, 4.45, 8.78], [0.8, 9.5, 8.6], [0.04, 2.99, 8.69], [2.35, 8.35, 8.85], [1.7, 1.79, 8.86], [4.11, 7.06, 8.77], [2.42, 4.71, 9.84], [1.06, 4.73, 9.66], [0.07, 9.89, 9.66], [3.44, 9.94, 9.63], [4.07, 2.25, 10.54], [1.69, 7.49, 10.57], [4.76, 6.23, 10.69], [2.39, 0.95, 10.65], [3.05, 5.05, 11.0], [0.7, 10.23, 10.87], [4.76, 2.55, 11.7], [1.38, 2.56, 11.68], [2.39, 7.81, 11.72], [3.76, 7.82, 11.68], [0.69, 5.4, 12.54], [3.07, 0.14, 12.54], [2.38, 4.13, 12.7], [0.0, 9.4, 12.7], [4.07, 2.86, 12.86], [1.69, 8.12, 12.86], [0.0, 5.72, 13.69], [3.38, 5.72, 13.69], [2.38, 0.45, 13.69], [1.0, 0.45, 13.69], [1.69, 3.31, 14.53], [4.07, 8.58, 14.53], [2.38, 7.3, 14.69], [0.0, 2.04, 14.69], [0.69, 6.03, 14.85], [3.07, 0.76, 14.85], [2.38, 3.62, 15.68], [3.76, 3.62, 15.68], [0.0, 8.89, 15.68], [1.38, 8.89, 15.68], [3.07, 6.48, 16.52], [0.69, 1.21, 16.52], [0.0, 5.21, 16.68], [2.38, 10.47, 16.68], [1.69, 3.93, 16.84], [4.07, 9.2, 16.84], [2.38, 6.79, 17.68], [1.0, 6.79, 17.68], [0.0, 1.53, 17.68], [3.38, 1.53, 17.68], [4.07, 4.39, 18.51], [1.69, 9.65, 18.51], [0.0, 8.38, 18.67], [2.38, 3.11, 18.67], [3.07, 7.11, 18.83], [0.69, 1.84, 18.83], [0.0, 4.7, 19.67], [1.38, 4.7, 19.67], [2.38, 9.97, 19.67], [3.76, 9.97, 19.67], [0.69, 7.56, 20.51], [3.07, 2.29, 20.51], [2.38, 6.28, 20.66], [0.0, 1.02, 20.66], [4.07, 5.01, 20.82], [1.69, 10.28, 20.82], [0.03, 7.83, 21.7], [3.41, 7.78, 21.73], [2.38, 2.59, 21.65], [1.01, 2.61, 21.66], [1.68, 5.44, 22.44], [4.09, 0.15, 22.45], [2.42, 9.44, 22.6], [4.74, 4.16, 22.63], [0.71, 8.17, 22.86], [3.09, 2.86, 22.8], [2.26, 5.8, 23.61], [3.58, 5.54, 23.95], [4.76, 0.45, 23.63], [1.38, 0.38, 23.64], [3.14, 8.77, 24.47], [0.82, 3.26, 24.35], [0.16, 7.74, 24.9], [2.45, 1.88, 24.53], [1.49, 6.24, 24.67], [4.08, 0.82, 24.73], [2.62, 8.58, 25.72], [1.37, 9.05, 26.08], [0.19, 3.48, 25.54], [3.61, 3.23, 25.73], [2.71, 5.07, 25.96], [3.37, 7.55, 26.34], [0.95, 4.15, 26.47], [0.62, 7.75, 44.99], [3.01, 3.98, 44.99], [3.62, 7.58, 45.17], [1.24, 4.16, 45.17], [0.71, 4.99, 43.61], [3.09, 6.74, 43.61], [3.61, 4.97, 43.57], [1.23, 6.77, 43.57], [0.71, 7.62, 41.97], [3.09, 4.11, 41.97], [3.6, 7.59, 41.99], [1.22, 4.14, 41.99], [0.71, 4.98, 40.4], [3.09, 6.75, 40.4], [3.61, 4.97, 40.4], [1.22, 6.77, 40.4], [0.71, 7.61, 38.82], [3.09, 4.12, 38.82], [3.61, 7.6, 38.82], [1.22, 4.13, 38.82], [0.71, 4.98, 37.23], [3.09, 6.75, 37.23], [3.61, 4.97, 37.23], [1.22, 6.77, 37.23], [0.71, 7.61, 35.65], [3.09, 4.12, 35.65], [3.61, 7.6, 35.65], [1.22, 4.13, 35.65], [0.71, 4.98, 34.06], [3.09, 6.75, 34.06], [3.61, 4.97, 34.06], [1.22, 6.77, 34.06], [0.7, 7.63, 32.49], [3.08, 4.11, 32.49], [3.61, 7.62, 32.51], [1.22, 4.12, 32.5], [0.69, 4.96, 30.93], [3.07, 6.75, 30.96], [3.58, 4.96, 30.91], [1.21, 6.75, 30.93], [0.7, 7.64, 29.35], [3.03, 4.11, 29.32], [3.61, 7.67, 29.45], [1.18, 4.08, 29.36], [0.55, 5.07, 27.95], [2.97, 6.87, 27.98], [3.49, 5.11, 27.84], [1.17, 6.74, 27.82], [0.62, 2.49, 44.99], [3.01, 9.25, 44.99], [3.62, 2.31, 45.17], [1.24, 9.43, 45.17], [0.71, 10.26, 43.61], [3.09, 1.48, 43.61], [3.61, 10.23, 43.57], [1.23, 1.5, 43.57], [0.71, 2.35, 41.97], [3.09, 9.38, 41.97], [3.6, 2.33, 41.99], [1.22, 9.41, 41.99], [0.71, 10.25, 40.4], [3.09, 1.49, 40.4], [3.61, 10.24, 40.4], [1.22, 1.5, 40.4], [0.71, 2.35, 38.82], [3.09, 9.39, 38.82], [3.61, 2.33, 38.82], [1.22, 9.4, 38.82], [0.71, 10.25, 37.23], [3.09, 1.49, 37.23], [3.61, 10.24, 37.23], [1.22, 1.5, 37.23], [0.71, 2.35, 35.65], [3.09, 9.39, 35.65], [3.61, 2.33, 35.65], [1.22, 9.4, 35.65], [0.71, 10.25, 34.06], [3.09, 1.49, 34.06], [3.61, 10.24, 34.06], [1.22, 1.5, 34.06], [0.71, 2.33, 32.45], [3.09, 9.4, 32.47], [3.61, 2.33, 32.47], [1.23, 9.41, 32.47], [0.73, 10.25, 30.85], [3.1, 1.5, 30.87], [3.62, 10.26, 30.89], [1.23, 1.51, 30.84], [0.74, 2.28, 29.17], [3.13, 9.43, 29.29], [3.62, 2.33, 29.25], [1.26, 9.4, 29.27], [0.76, 10.15, 27.58], [3.09, 1.3, 27.82], [3.69, 10.15, 27.68], [1.3, 1.41, 27.57]], "relaxed_positions_A": [[1.51, 3.31, 7.09], [4.23, 5.88, 6.67], [2.42, 5.13, 7.09], [2.31, 2.34, 7.73], [3.59, 2.13, 7.42], [0.05, 6.62, 7.66], [1.43, 6.83, 7.59], [3.24, 4.45, 8.78], [0.8, 9.5, 8.6], [0.04, 2.99, 8.69], [2.35, 8.35, 8.85], [1.7, 1.79, 8.86], [4.11, 7.06, 8.77], [2.42, 4.71, 9.84], [1.06, 4.73, 9.66], [0.07, 9.89, 9.66], [3.44, 9.94, 9.63], [4.07, 2.25, 10.54], [1.69, 7.49, 10.57], [4.76, 6.23, 10.69], [2.39, 0.95, 10.65], [3.05, 5.05, 11.0], [0.7, 10.23, 10.87], [4.76, 2.55, 11.7], [1.38, 2.56, 11.68], [2.39, 7.81, 11.72], [3.76, 7.82, 11.68], [0.69, 5.4, 12.54], [3.07, 0.14, 12.54], [2.38, 4.13, 12.7], [0.0, 9.4, 12.7], [4.07, 2.86, 12.86], [1.69, 8.12, 12.86], [0.0, 5.72, 13.69], [3.38, 5.72, 13.69], [2.38, 0.45, 13.69], [1.0, 0.45, 13.69], [1.69, 3.31, 14.53], [4.07, 8.58, 14.53], [2.38, 7.3, 14.69], [0.0, 2.04, 14.69], [0.69, 6.03, 14.85], [3.07, 0.76, 14.85], [2.38, 3.62, 15.68], [3.76, 3.62, 15.68], [0.0, 8.89, 15.68], [1.38, 8.89, 15.68], [3.07, 6.48, 16.52], [0.69, 1.21, 16.52], [0.0, 5.21, 16.68], [2.38, 10.47, 16.68], [1.69, 3.93, 16.84], [4.07, 9.2, 16.84], [2.38, 6.79, 17.68], [1.0, 6.79, 17.68], [0.0, 1.53, 17.68], [3.38, 1.53, 17.68], [4.07, 4.39, 18.51], [1.69, 9.65, 18.51], [0.0, 8.38, 18.67], [2.38, 3.11, 18.67], [3.07, 7.11, 18.83], [0.69, 1.84, 18.83], [0.0, 4.7, 19.67], [1.38, 4.7, 19.67], [2.38, 9.97, 19.67], [3.76, 9.97, 19.67], [0.69, 7.56, 20.51], [3.07, 2.29, 20.51], [2.38, 6.28, 20.66], [0.0, 1.02, 20.66], [4.07, 5.01, 20.82], [1.69, 10.28, 20.82], [0.03, 7.84, 21.7], [3.41, 7.78, 21.72], [2.38, 2.59, 21.65], [1.0, 2.61, 21.65], [1.67, 5.45, 22.42], [4.1, 0.16, 22.44], [2.42, 9.44, 22.62], [4.73, 4.15, 22.64], [0.71, 8.18, 22.85], [3.08, 2.85, 22.81], [2.25, 5.8, 23.6], [3.58, 5.55, 23.93], [4.76, 0.47, 23.62], [1.38, 0.4, 23.63], [3.17, 8.81, 24.48], [0.82, 3.27, 24.35], [0.17, 7.75, 24.92], [2.44, 1.9, 24.58], [1.48, 6.25, 24.65], [4.08, 0.85, 24.71], [2.64, 8.61, 25.74], [1.37, 9.05, 26.07], [0.19, 3.49, 25.54], [3.61, 3.26, 25.71], [2.69, 5.09, 25.97], [3.37, 7.54, 26.34], [0.94, 4.16, 26.47], [0.62, 7.74, 45.01], [3.0, 3.97, 45.01], [3.62, 7.57, 45.18], [1.24, 4.15, 45.18], [0.71, 4.98, 43.62], [3.09, 6.73, 43.62], [3.61, 4.96, 43.58], [1.23, 6.76, 43.58], [0.7, 7.61, 41.99], [3.08, 4.11, 41.99], [3.6, 7.58, 42.01], [1.22, 4.13, 42.01], [0.7, 4.97, 40.42], [3.09, 6.74, 40.42], [3.6, 4.96, 40.42], [1.22, 6.76, 40.42], [0.7, 7.6, 38.83], [3.09, 4.11, 38.83], [3.6, 7.59, 38.83], [1.22, 4.12, 38.84], [0.7, 4.97, 37.25], [3.09, 6.74, 37.25], [3.6, 4.96, 37.25], [1.22, 6.76, 37.25], [0.7, 7.6, 35.66], [3.09, 4.11, 35.66], [3.6, 7.59, 35.66], [1.22, 4.12, 35.66], [0.7, 4.97, 34.08], [3.09, 6.74, 34.08], [3.6, 4.96, 34.08], [1.22, 6.76, 34.08], [0.7, 7.62, 32.5], [3.08, 4.1, 32.5], [3.6, 7.6, 32.52], [1.22, 4.11, 32.51], [0.68, 4.95, 30.94], [3.07, 6.74, 30.97], [3.58, 4.94, 30.92], [1.21, 6.74, 30.93], [0.7, 7.63, 29.34], [3.03, 4.09, 29.33], [3.62, 7.66, 29.45], [1.17, 4.07, 29.37], [0.54, 5.06, 27.97], [2.97, 6.87, 27.98], [3.49, 5.1, 27.84], [1.17, 6.73, 27.8], [0.62, 2.48, 45.01], [3.0, 9.24, 45.01], [3.62, 2.3, 45.18], [1.24, 9.42, 45.18], [0.71, 10.25, 43.62], [3.09, 1.47, 43.62], [3.61, 10.22, 43.58], [1.23, 1.49, 43.58], [0.7, 2.34, 41.99], [3.08, 9.37, 41.99], [3.6, 2.32, 42.01], [1.22, 9.4, 42.01], [0.7, 10.24, 40.42], [3.09, 1.48, 40.42], [3.6, 10.23, 40.42], [1.22, 1.49, 40.42], [0.7, 2.34, 38.83], [3.09, 9.38, 38.83], [3.6, 2.32, 38.83], [1.22, 9.39, 38.84], [0.7, 10.24, 37.25], [3.09, 1.48, 37.25], [3.6, 10.23, 37.25], [1.22, 1.49, 37.25], [0.7, 2.34, 35.66], [3.09, 9.38, 35.66], [3.6, 2.32, 35.66], [1.22, 9.39, 35.66], [0.7, 10.24, 34.08], [3.09, 1.48, 34.08], [3.6, 10.23, 34.08], [1.22, 1.49, 34.08], [0.71, 2.32, 32.46], [3.09, 9.39, 32.48], [3.6, 2.32, 32.48], [1.22, 9.41, 32.47], [0.72, 10.24, 30.86], [3.1, 1.49, 30.88], [3.62, 10.25, 30.9], [1.23, 1.5, 30.84], [0.73, 2.27, 29.17], [3.12, 9.42, 29.29], [3.61, 2.32, 29.24], [1.25, 9.4, 29.26], [0.75, 10.15, 27.57], [3.08, 1.28, 27.82], [3.68, 10.13, 27.65], [1.3, 1.41, 27.54]], "largest_force_eV_per_A": 0.013}, "notes_on_the_results": {"warnings": ["The interface has rearranged, moving an atom of O in ScBO₃ by 1.8 Å. The work includes that, and another search could end elsewhere."]}, "run_times": ["structure search with the learned potential PET-MAD and D3 (196 atoms): 619 s on 16 vCPUs (AMD EPYC).", "r²SCAN+rVV10 potentials and edges of a bulk crystal in our DFT code, 2 runs (4 to 10 atoms): 4 to 5 s each on 16 vCPUs (AMD EPYC).", "HSE06 band edges of a bulk crystal in our DFT code, 2 runs (4 to 10 atoms): 8 to 11 s each on 16 vCPUs (Intel Xeon).", "r²SCAN+rVV10 relaxation of a slab in our DFT code, 3 runs (96 to 196 atoms): 42 to 805 s each on 16 vCPUs (AMD EPYC).", "r²SCAN+rVV10 single point of a slab in our DFT code, 3 runs (96 to 196 atoms): 33 to 137 s each on 16 vCPUs (AMD EPYC, Intel Xeon)."]}